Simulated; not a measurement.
{"material": "P-31m SrSb₂O₆(11-20) on P2₁/m TiS₃(10-1)", "family": "junctions of semiconductors and insulators", "design": {"substrate": "TiS3", "film": "SrSb2O6", "fit": 1}, "method": "One abrupt interface between two stoichiometric slabs in vacuum, at 0 K, with the film strained to the substrate. Indices are on the axes of each space group's standard setting. Each crystal was relaxed beforehand in r²SCAN+rVV10 in VASP. The learned potential PET-MAD ranked its faces and endings, and with D3 chose the arrangement, and but for magnetic metals and some other magnets set the film's thinning and inner displacements and each slab's far face, which DFT holds as they are. r²SCAN+rVV10 in our DFT code (PAW, 480 eV, dipole correction) relaxed up to 6 Å on each side of the interface, and the same atoms of each slab alone, for up to three pairs of endings. The values are those of the pair with the highest work of separation less the cost of its two cuts, which is the potential's less what the bare slabs gain in DFT. Band edges are those of the unstrained bulk crystals in HSE06, plus any spin–orbit shift from r²SCAN in VASP, lined up by the atoms' potentials in each slab's middle, and followed to the interface along any field there.", "check_against_measurements": {"summary": "The valence offsets were compared with published measurements on 103 pairs, whatever face was measured, and the conduction offsets on 40, many of them derived from measured gaps. They were 0.91 and 0.93 eV off (root mean square). Half of the valence offsets were within 0.38 eV, but 19 missed by over 1 eV, and the worst by 3.9 eV. Sorted afterwards, those with a face that is said to be made neutral by a partly filled plane, or with a warning of a field, did no better than predicting no change, and those with a gap of over 6 eV were about 1.2 eV off. The work and the dipole are unchecked. About a fifth of the library was added after this comparison: most of its magnets, ordered alloys and semimetals, every crystal of over 24 atoms, and those with Pr, Nd or a noble gas.", "properties": {"valence offset": {"bar": "missed, with a mean error in a change of 0.92 eV, against a bar of 0.35 and 1.76 for predicting no change", "least_change_taken_as_resolved": "0.95 eV"}, "conduction offset": {"bar": "missed, with a mean error in a change of 0.70 eV, against a bar of 0.35 and 1.42 for predicting no change", "least_change_taken_as_resolved": "0.95 eV"}}}, "warnings": ["Nothing tests how far the two crystals would react in time, or whether this interface could be grown. Other faces, endings or oxygen contents can give very different values."], "caution": "Some of these results are doubtful; see the notes after them.", "substrate": {"formula": "TiS3", "space_group": "P2_1/m", "lattice_lengths_A": [4.988, 3.403, 8.81], "face": "(10-1)", "cells_in_the_ending": 1, "outer_planes_before_relaxing": "S, S₂ at 0.4 Å, Ti at 0.7 Å, Ti at 1.9 Å", "on_the_relaxed_bare_face": "each element's outermost atom lies at a depth of 0.0 Å for S and 0.8 Å for Ti", "hse06_gap_eV": 1.09, "r2scan_rvv10_gap_without_spin_orbit_coupling_eV": 0.49, "spin_orbit_coupling_included": false, "bare_ionisation_energy_eV": 5.72, "bare_electron_affinity_eV": 4.63}, "film": {"formula": "SrSb2O6", "space_group": "P-31m", "lattice_lengths_A": [5.286, 5.286, 5.347], "face": "(11-20)", "cells_in_the_ending": 1, "outer_planes_before_relaxing": "O₂, O at 0.3 Å, SrSb₂ at 1.0 Å, O at 1.6 Å", "on_the_relaxed_bare_face": "each element's outermost atom lies at a depth of 0.0 Å for O, 0.9 Å for Sr and 1.1 Å for Sb", "note": "The lattice lengths are the unstrained crystal's, and the bare levels the strained film's.", "hse06_gap_eV": 4.86, "r2scan_rvv10_gap_without_spin_orbit_coupling_eV": 3.7, "spin_orbit_coupling_included": true, "bare_ionisation_energy_eV": 8.79, "bare_electron_affinity_eV": 3.93}, "fit": "2 cells of SrSb₂O₆(11-20) on 3 of TiS₃(10-1), with [1-100] along [101], in 97.5 Å² and 246 atoms; the film is strained by +4.3% and −4.5% in the plane and −0.5% along its normal", "values": {"valence_offset_eV": -3.4, "conduction_offset_eV": 0.37, "work_of_separation_J_per_m2": 0.57, "shortest_distance_across_A": 1.83, "interface_dipole_eV": -0.33, "alignment": "straddling (type I), with the lower conduction edge in TiS₃ and the higher valence edge in TiS₃"}, "standard_errors": {}, "definitions": {"valence_offset_eV": "The film's valence edge less the substrate's.", "conduction_offset_eV": "The film's conduction edge less the substrate's.", "work_of_separation_J_per_m2": "The energy to part the interface into two relaxed slabs, with the film still strained.", "shortest_distance_across_A": "The shortest distance between an atom of the substrate and one of the film.", "interface_dipole_eV": "How far joining raises the film's levels against the substrate's, from where a common vacuum level puts them."}, "search": ["the learned potential PET-MAD, with D3's dispersion, relaxed 32 placings, and has a work of separation of 0.64 J/m² for this one", "TiS₃ ends, before relaxing and in one cell of its face, in S, S₂ at 0.4 Å, Ti at 0.7 Å, Ti at 1.9 Å", "SrSb₂O₆ ends, before relaxing and in one cell of its face, in O₂, O at 0.3 Å, SrSb₂ at 1.0 Å, O at 1.6 Å"], "other_endings": [], "bonding": "shortest distance across 1.83 Å (O–Ti, the film's atom first); contacts within 1.17 times their covalent radii and 0.7 Å of both atoms' shortest: O–Ti 2.1 per nm² at 1.83–1.84 Å, Sb–S 2.1 per nm² at 2.46–2.63 Å, Sr–S 2.1 per nm² at 2.99–3.00 Å", "structure": {"cell_A": [[0.0, 9.548, 0.0], [-10.209, 0.0, 0.0], [0.0, 0.0, 53.76]], "symbols": "S S S Ti Ti S S S S S S Ti Ti S S S S S S Ti Ti S S S S S S Ti Ti S S S S S S Ti Ti S S S S S S Ti Ti S S S S S S Ti Ti S S S S S S Ti Ti S S S S S S Ti Ti S S S S S S Ti Ti S S S S S S Ti Ti S S S S S S Ti Ti S S S S S S Ti Ti S S S S S S Ti Ti S S S S S S Ti Ti S S S O O O Sr Sb Sb O O O O O O Sr Sb Sb O O O O O O Sr Sb Sb O O O O O O Sr Sb Sb O O O O O O Sr Sb Sb O O O O O O Sr Sb Sb O O O O O O Sr Sb Sb O O O O O O Sr Sb Sb O O O O O O Sr Sb Sb O O O O O O Sr Sb Sb O O O O O O Sr Sb Sb O O O O O O Sr Sb Sb O O O O O O Sr Sb Sb O O O O O O Sr Sb Sb O O O", "substrate_atoms": 120, "positions_from_the_learned_potential_A": [[-5.95, 6.17, 6.5], [-5.96, 2.99, 6.68], [-4.25, 8.89, 6.82], [-4.25, 4.7, 7.35], [-5.96, 7.97, 8.38], [-5.95, 3.48, 8.68], [-4.25, 0.2, 8.67], [-4.25, 6.39, 9.17], [-5.96, 8.18, 11.04], [-5.96, 4.79, 11.42], [-4.25, 1.44, 11.43], [-4.25, 6.56, 11.76], [-5.96, 0.46, 12.96], [-5.96, 5.58, 13.29], [-4.25, 2.24, 13.3], [-4.25, 8.39, 13.67], [-5.96, 0.65, 15.61], [-5.96, 6.8, 15.98], [-4.25, 3.46, 15.99], [-4.25, 8.57, 16.32], [-5.96, 2.47, 17.52], [-5.96, 7.59, 17.85], [-4.25, 4.25, 17.86], [-4.25, 0.85, 18.24], [-5.96, 2.66, 20.17], [-5.96, 8.81, 20.55], [-4.25, 5.47, 20.56], [-4.25, 1.04, 20.88], [-5.96, 4.49, 22.09], [-5.96, 0.06, 22.41], [-4.25, 6.26, 22.42], [-4.25, 2.86, 22.76], [-5.92, 4.71, 24.74], [-5.92, 1.32, 25.06], [-4.21, 7.6, 26.32], [-4.23, 3.07, 25.36], [-5.94, 6.29, 27.52], [-5.97, 2.1, 26.94], [-4.06, 8.49, 28.2], [-4.16, 4.76, 27.81], [-2.55, 6.17, 6.5], [-2.56, 2.99, 6.68], [-0.85, 8.89, 6.82], [-0.85, 4.7, 7.35], [-2.55, 7.97, 8.38], [-2.55, 3.48, 8.68], [-0.85, 0.2, 8.67], [-0.85, 6.39, 9.17], [-2.55, 8.18, 11.04], [-2.55, 4.79, 11.42], [-0.85, 1.44, 11.43], [-0.85, 6.56, 11.76], [-2.55, 0.46, 12.96], [-2.55, 5.58, 13.29], [-0.85, 2.24, 13.3], [-0.85, 8.39, 13.67], [-2.55, 0.65, 15.61], [-2.55, 6.8, 15.98], [-0.85, 3.46, 15.99], [-0.85, 8.57, 16.32], [-2.55, 2.47, 17.52], [-2.55, 7.59, 17.85], [-0.85, 4.25, 17.86], [-0.85, 0.85, 18.24], [-2.55, 2.66, 20.17], [-2.55, 8.81, 20.55], [-0.85, 5.47, 20.56], [-0.85, 1.04, 20.88], [-2.55, 4.49, 22.09], [-2.55, 0.06, 22.41], [-0.85, 6.26, 22.42], [-0.85, 2.86, 22.77], [-2.58, 4.69, 24.67], [-2.56, 1.29, 25.07], [-0.77, 8.16, 26.89], [-0.9, 3.09, 25.4], [-2.48, 6.45, 27.75], [-2.54, 2.11, 26.94], [-9.61, 8.11, 28.44], [-0.77, 4.9, 27.3], [-9.36, 6.17, 6.5], [-9.36, 2.99, 6.68], [-7.66, 8.89, 6.82], [-7.66, 4.7, 7.35], [-9.36, 7.97, 8.38], [-9.36, 3.48, 8.68], [-7.66, 0.2, 8.67], [-7.65, 6.39, 9.17], [-9.36, 8.18, 11.04], [-9.36, 4.79, 11.42], [-7.66, 1.44, 11.43], [-7.66, 6.56, 11.76], [-9.36, 0.46, 12.96], [-9.36, 5.58, 13.29], [-7.66, 2.24, 13.3], [-7.66, 8.39, 13.67], [-9.36, 0.65, 15.61], [-9.36, 6.8, 15.98], [-7.66, 3.46, 15.99], [-7.66, 8.57, 16.32], [-9.36, 2.47, 17.52], [-9.36, 7.59, 17.85], [-7.66, 4.25, 17.86], [-7.66, 0.85, 18.24], [-9.36, 2.66, 20.17], [-9.36, 8.81, 20.55], [-7.66, 5.47, 20.56], [-7.66, 1.04, 20.88], [-9.36, 4.49, 22.09], [-9.36, 0.06, 22.41], [-7.66, 6.26, 22.42], [-7.65, 2.87, 22.79], [-9.39, 4.68, 24.66], [-9.35, 1.32, 25.12], [-8.09, 7.57, 24.78], [-7.62, 3.07, 25.41], [-9.23, 6.41, 26.45], [-9.38, 2.17, 26.97], [-7.39, 8.1, 26.62], [-7.7, 4.79, 27.35], [-9.59, 6.57, 47.25], [-9.6, 2.82, 47.26], [-9.18, 9.47, 46.66], [-8.24, 4.7, 46.32], [-0.09, 1.49, 46.16], [-0.09, 7.9, 46.16], [-1.33, 9.47, 45.79], [-1.45, 2.78, 45.29], [-1.45, 6.61, 45.29], [-9.45, 1.76, 44.42], [-9.46, 7.64, 44.42], [-9.57, 4.7, 44.24], [-7.98, 9.47, 43.63], [-0.46, 6.27, 43.59], [-0.46, 3.13, 43.59], [-1.56, 4.7, 42.99], [-1.55, 7.64, 42.6], [-1.55, 1.76, 42.6], [-9.58, 6.53, 41.94], [-9.58, 2.87, 41.94], [-9.58, 9.47, 41.58], [-8.12, 4.7, 40.96], [-0.47, 1.5, 40.95], [-0.46, 7.9, 40.95], [-1.56, 9.47, 40.33], [-1.56, 2.87, 39.97], [-1.56, 6.53, 39.97], [-9.58, 1.75, 39.31], [-9.58, 7.65, 39.31], [-9.58, 4.7, 38.95], [-8.12, 9.47, 38.33], [-0.47, 6.27, 38.32], [-0.46, 3.13, 38.33], [-1.56, 4.7, 37.7], [-1.56, 7.65, 37.34], [-1.56, 1.75, 37.34], [-9.58, 6.53, 36.68], [-9.58, 2.87, 36.68], [-9.58, 9.47, 36.32], [-8.12, 4.7, 35.7], [-0.47, 1.5, 35.7], [-0.46, 7.9, 35.7], [-1.56, 9.47, 35.07], [-1.51, 2.94, 34.78], [-1.54, 6.5, 34.74], [-9.59, 1.74, 34.04], [-9.6, 7.64, 34.02], [-9.53, 4.73, 33.62], [-8.21, 9.43, 33.07], [-0.5, 6.27, 33.07], [-0.45, 3.15, 33.11], [-1.59, 4.7, 32.51], [-1.69, 7.62, 32.18], [-1.73, 1.85, 32.27], [-9.79, 6.5, 31.28], [-9.7, 2.83, 31.4], [-9.85, 9.53, 31.11], [-8.19, 4.62, 30.4], [-0.83, 1.48, 30.58], [-0.8, 7.92, 30.46], [-1.95, 9.47, 30.06], [-1.55, 2.78, 29.47], [-2.0, 6.6, 29.5], [-4.49, 6.57, 47.25], [-4.5, 2.82, 47.26], [-4.07, 9.47, 46.66], [-3.13, 4.7, 46.32], [-5.19, 1.49, 46.16], [-5.19, 7.9, 46.16], [-6.43, 9.47, 45.79], [-6.56, 2.78, 45.29], [-6.56, 6.61, 45.29], [-4.35, 1.76, 44.42], [-4.35, 7.64, 44.42], [-4.47, 4.7, 44.24], [-2.88, 9.47, 43.63], [-5.56, 6.27, 43.59], [-5.56, 3.13, 43.59], [-6.67, 4.7, 42.99], [-6.66, 7.64, 42.6], [-6.66, 1.76, 42.6], [-4.47, 6.53, 41.94], [-4.47, 2.87, 41.94], [-4.48, 9.47, 41.58], [-3.02, 4.7, 40.96], [-5.57, 1.5, 40.95], [-5.57, 7.9, 40.95], [-6.66, 9.47, 40.33], [-6.66, 2.87, 39.97], [-6.66, 6.53, 39.97], [-4.47, 1.75, 39.31], [-4.47, 7.65, 39.31], [-4.48, 4.7, 38.95], [-3.02, 9.47, 38.33], [-5.57, 6.27, 38.32], [-5.57, 3.13, 38.33], [-6.66, 4.7, 37.7], [-6.66, 7.65, 37.34], [-6.66, 1.75, 37.34], [-4.47, 6.53, 36.68], [-4.47, 2.87, 36.68], [-4.48, 9.47, 36.32], [-3.02, 4.7, 35.7], [-5.57, 1.5, 35.7], [-5.57, 7.9, 35.7], [-6.66, 9.47, 35.07], [-6.64, 2.94, 34.76], [-6.66, 6.52, 34.68], [-4.51, 1.77, 34.03], [-4.51, 7.66, 34.0], [-4.47, 4.72, 33.59], [-3.1, 9.49, 33.08], [-5.6, 6.29, 33.01], [-5.62, 3.15, 33.08], [-6.69, 4.72, 32.38], [-6.74, 7.62, 32.01], [-6.84, 1.77, 32.26], [-4.53, 6.57, 31.31], [-4.65, 2.8, 31.38], [-4.67, 0.05, 31.05], [-3.04, 4.47, 30.59], [-5.98, 1.5, 30.53], [-5.66, 7.97, 30.38], [-6.9, 9.43, 29.84], [-6.77, 2.82, 29.48], [-6.53, 6.61, 29.24]], "relaxed_positions_A": [[-5.95, 6.17, 6.5], [-5.96, 2.99, 6.68], [-4.25, 8.89, 6.82], [-4.25, 4.7, 7.35], [-5.96, 7.97, 8.38], [-5.95, 3.48, 8.68], [-4.25, 0.2, 8.67], [-4.25, 6.39, 9.17], [-5.96, 8.18, 11.04], [-5.96, 4.79, 11.42], [-4.25, 1.44, 11.43], [-4.25, 6.56, 11.76], [-5.96, 0.46, 12.96], [-5.96, 5.58, 13.29], [-4.25, 2.24, 13.3], [-4.25, 8.39, 13.67], [-5.96, 0.65, 15.61], [-5.96, 6.8, 15.98], [-4.25, 3.46, 15.99], [-4.25, 8.57, 16.32], [-5.96, 2.47, 17.52], [-5.96, 7.59, 17.85], [-4.25, 4.25, 17.86], [-4.25, 0.85, 18.24], [-5.96, 2.66, 20.17], [-5.96, 8.81, 20.55], [-4.25, 5.47, 20.56], [-4.25, 1.04, 20.88], [-5.96, 4.49, 22.09], [-5.96, 0.06, 22.41], [-4.25, 6.26, 22.42], [-4.28, 2.87, 22.8], [-5.95, 4.77, 24.9], [-5.95, 1.33, 25.1], [-4.19, 7.69, 26.54], [-4.26, 3.08, 25.41], [-6.02, 6.05, 27.36], [-6.0, 2.07, 27.0], [-3.89, 8.62, 28.37], [-4.12, 4.71, 27.85], [-2.55, 6.17, 6.5], [-2.56, 2.99, 6.68], [-0.85, 8.89, 6.82], [-0.85, 4.7, 7.35], [-2.55, 7.97, 8.38], [-2.55, 3.48, 8.68], [-0.85, 0.2, 8.67], [-0.85, 6.39, 9.17], [-2.55, 8.18, 11.04], [-2.55, 4.79, 11.42], [-0.85, 1.44, 11.43], [-0.85, 6.56, 11.76], [-2.55, 0.46, 12.96], [-2.55, 5.58, 13.29], [-0.85, 2.24, 13.3], [-0.85, 8.39, 13.67], [-2.55, 0.65, 15.61], [-2.55, 6.8, 15.98], [-0.85, 3.46, 15.99], [-0.85, 8.57, 16.32], [-2.55, 2.47, 17.52], [-2.55, 7.59, 17.85], [-0.85, 4.25, 17.86], [-0.85, 0.85, 18.24], [-2.55, 2.66, 20.17], [-2.55, 8.81, 20.55], [-0.85, 5.47, 20.56], [-0.85, 1.04, 20.88], [-2.55, 4.49, 22.09], [-2.55, 0.06, 22.41], [-0.85, 6.26, 22.42], [-0.86, 2.85, 22.79], [-2.6, 4.69, 24.68], [-2.59, 1.26, 25.11], [-0.72, 8.13, 26.94], [-0.93, 3.06, 25.41], [-2.49, 6.42, 27.77], [-2.59, 2.1, 26.97], [-9.55, 8.07, 28.48], [-0.82, 4.85, 27.32], [-9.36, 6.17, 6.5], [-9.36, 2.99, 6.68], [-7.66, 8.89, 6.82], [-7.66, 4.7, 7.35], [-9.36, 7.97, 8.38], [-9.36, 3.48, 8.68], [-7.66, 0.2, 8.67], [-7.65, 6.39, 9.17], [-9.36, 8.18, 11.04], [-9.36, 4.79, 11.42], [-7.66, 1.44, 11.43], [-7.66, 6.56, 11.76], [-9.36, 0.46, 12.96], [-9.36, 5.58, 13.29], [-7.66, 2.24, 13.3], [-7.66, 8.39, 13.67], [-9.36, 0.65, 15.61], [-9.36, 6.8, 15.98], [-7.66, 3.46, 15.99], [-7.66, 8.57, 16.32], [-9.36, 2.47, 17.52], [-9.36, 7.59, 17.85], [-7.66, 4.25, 17.86], [-7.66, 0.85, 18.24], [-9.36, 2.66, 20.17], [-9.36, 8.81, 20.55], [-7.66, 5.47, 20.56], [-7.66, 1.04, 20.88], [-9.36, 4.49, 22.09], [-9.36, 0.06, 22.41], [-7.66, 6.26, 22.42], [-7.65, 2.88, 22.82], [-9.42, 4.66, 24.66], [-9.37, 1.28, 25.14], [-8.2, 7.56, 24.77], [-7.67, 3.06, 25.47], [-9.29, 6.31, 26.44], [-9.45, 2.12, 26.99], [-7.4, 7.98, 26.59], [-7.86, 4.68, 27.48], [-9.53, 6.55, 47.23], [-9.54, 2.8, 47.24], [-9.11, 9.45, 46.65], [-8.17, 4.67, 46.3], [-0.02, 1.47, 46.14], [-0.02, 7.88, 46.14], [-1.26, 9.45, 45.77], [-1.39, 2.76, 45.27], [-1.39, 6.59, 45.27], [-9.39, 1.74, 44.4], [-9.39, 7.62, 44.4], [-9.51, 4.68, 44.22], [-7.92, 9.45, 43.62], [-0.4, 6.25, 43.57], [-0.4, 3.1, 43.57], [-1.5, 4.68, 42.97], [-1.49, 7.62, 42.58], [-1.49, 1.74, 42.58], [-9.51, 6.5, 41.92], [-9.52, 2.85, 41.92], [-9.52, 9.45, 41.56], [-8.06, 4.68, 40.94], [-0.4, 1.47, 40.93], [-0.4, 7.88, 40.93], [-1.5, 9.45, 40.31], [-1.5, 2.85, 39.95], [-1.5, 6.5, 39.95], [-9.51, 1.73, 39.29], [-9.52, 7.62, 39.29], [-9.52, 4.68, 38.93], [-8.06, 9.45, 38.31], [-0.4, 6.25, 38.31], [-0.4, 3.1, 38.31], [-1.5, 4.67, 37.68], [-1.5, 7.62, 37.32], [-1.5, 1.73, 37.32], [-9.51, 6.5, 36.66], [-9.52, 2.85, 36.66], [-9.52, 9.45, 36.3], [-8.06, 4.68, 35.68], [-0.4, 1.47, 35.68], [-0.4, 7.88, 35.68], [-1.5, 9.45, 35.05], [-1.44, 2.92, 34.78], [-1.48, 6.47, 34.75], [-9.52, 1.72, 34.04], [-9.54, 7.61, 34.02], [-9.48, 4.7, 33.63], [-8.14, 9.37, 33.02], [-0.44, 6.24, 33.07], [-0.39, 3.13, 33.12], [-1.53, 4.67, 32.53], [-1.64, 7.57, 32.21], [-1.67, 1.85, 32.29], [-9.73, 6.48, 31.32], [-9.64, 2.8, 31.42], [-9.79, 9.51, 31.13], [-8.15, 4.59, 30.46], [-0.77, 1.45, 30.61], [-0.76, 7.88, 30.48], [-1.94, 9.45, 30.19], [-1.48, 2.74, 29.49], [-1.92, 6.55, 29.52], [-4.43, 6.55, 47.23], [-4.43, 2.8, 47.24], [-4.01, 9.45, 46.65], [-3.07, 4.67, 46.3], [-5.13, 1.47, 46.14], [-5.13, 7.88, 46.14], [-6.37, 9.45, 45.77], [-6.49, 2.76, 45.27], [-6.49, 6.59, 45.27], [-4.29, 1.74, 44.4], [-4.29, 7.62, 44.4], [-4.41, 4.68, 44.22], [-2.82, 9.45, 43.62], [-5.5, 6.25, 43.57], [-5.5, 3.1, 43.57], [-6.6, 4.68, 42.97], [-6.6, 7.62, 42.58], [-6.6, 1.74, 42.58], [-4.41, 6.5, 41.92], [-4.41, 2.85, 41.92], [-4.41, 9.45, 41.56], [-2.96, 4.68, 40.94], [-5.51, 1.47, 40.93], [-5.51, 7.88, 40.93], [-6.6, 9.45, 40.31], [-6.6, 2.85, 39.95], [-6.6, 6.5, 39.95], [-4.41, 1.73, 39.29], [-4.41, 7.62, 39.29], [-4.41, 4.68, 38.93], [-2.96, 9.45, 38.31], [-5.51, 6.25, 38.31], [-5.51, 3.1, 38.31], [-6.6, 4.67, 37.68], [-6.6, 7.62, 37.32], [-6.6, 1.73, 37.32], [-4.41, 6.5, 36.66], [-4.41, 2.85, 36.66], [-4.41, 9.45, 36.3], [-2.96, 4.68, 35.68], [-5.51, 1.47, 35.68], [-5.51, 7.88, 35.68], [-6.6, 9.45, 35.05], [-6.58, 2.92, 34.77], [-6.6, 6.52, 34.66], [-4.44, 1.76, 34.03], [-4.46, 7.65, 33.98], [-4.42, 4.72, 33.58], [-3.05, 9.47, 33.04], [-5.54, 6.29, 32.97], [-5.57, 3.14, 33.09], [-6.64, 4.69, 32.4], [-6.68, 7.55, 31.93], [-6.8, 1.76, 32.28], [-4.47, 6.53, 31.28], [-4.6, 2.77, 31.4], [-4.66, 0.03, 31.12], [-2.98, 4.43, 30.61], [-5.93, 1.47, 30.56], [-5.55, 7.95, 30.3], [-6.85, 9.4, 29.86], [-6.71, 2.8, 29.52], [-6.37, 6.65, 29.06]], "largest_force_eV_per_A": 0.059}, "notes_on_the_results": {"warnings": ["In the slab of SrSb₂O₆, the elements' potentials have shifted from the bulk's by amounts that differ by 0.26 eV, and their mean places its edges.", "The joined cell has rearranged, moving an atom of S in TiS₃ by 2.1 Å, and another search could end elsewhere."]}, "run_times": ["structure search with the learned potential PET-MAD and D3 (246 atoms): 615 s on 16 vCPUs (Intel Xeon).", "r²SCAN+rVV10 potentials and edges of a bulk crystal in our DFT code, 2 runs (8 to 9 atoms): 4 to 5 s each on 16 vCPUs (AMD EPYC).", "HSE06 band edges of a bulk crystal in our DFT code, 2 runs (8 to 9 atoms): 6 to 9 s each on 16 vCPUs (AMD EPYC).", "r²SCAN+rVV10 relaxation of a slab in our DFT code, 3 runs (120 to 246 atoms): 120 to 1,240 s each on 16 vCPUs (Intel Xeon).", "r²SCAN+rVV10 single point of a slab in our DFT code, 3 runs (120 to 246 atoms): 53 to 257 s each on 16 vCPUs (AMD EPYC, Intel Xeon)."]}